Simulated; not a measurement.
{"property": "how strain changes a point defect's energies", "host": "monoclinic ZrO2", "formula": "ZrO2", "defect": "Sr on a site of Zr paired with a vacancy of O", "symbol": "Sr_Zr–v_O", "method": "Plane-wave PAW DFT, in a supercell of 144 sites with one k-point away from Γ, Gaussian smearing of 0.01 eV and no symmetry, at 0 K and without vibrations, dispersion or spin–orbit coupling. Each charge starts from its own lowest site, structure and spin, which a search of many sites, rebonded shapes and random moves had found in r²SCAN and HSE06, without strain and with an older build. HSE06 relaxed the atoms to 0.005 eV/Å without strain, and to 0.01 at each strain of the series. DD-r²SCAN and r²SCAN each moved the atoms again, without strain. Each method has its own lattice and elastic constants, and its cutoff's middle is 510 eV in HSE06, 570 eV in DD-r²SCAN and 570 eV in r²SCAN. DD-r²SCAN is a dielectric-dependent global hybrid on r²SCAN, whose 20.6% of exact exchange is the inverse of r²SCAN's optical permittivity. Each relaxed cell was searched for lower electronic states, with an open shell's net spin held. A strained one starts from the unstrained structure and magnetic order, so another form may come lower under strain. Dipoles come from the stress less the perfect supercell's, averaged over the defect's own symmetry. Charged formation energies have Kumagai and Oba's correction, with r²SCAN's static permittivity and its slope in the strain. Their dipoles take the band edge's own slope, in place of the program's estimated offset.", "known_error": "Against measurements, and as a share of their mean size, HSE06 missed the volumes of 12 dopants in Si, Ge, GaAs and diamond by 20% on average, the pressure shifts of 16 levels in Si, Ge, GaAs and InP by 19%, and the traceless dipoles of 6 defects in Si and diamond by 26%, with every clear sign right. Most of those levels' shifts are largely the band's own. No other host was checked, and so no oxide or nitride.", "definitions": "Strain and stress are positive in tension. The conventional cell's a lies along x and its b in the plane of x and y, and tensors are listed as xx, yy, zz, yz, xz and xy. The elastic dipole is minus the formation energy's slope in the strain, with the atoms' chemical potentials fixed. The relaxation volume is that energy's slope in the pressure, where 1 Å³ is 6.24 meV/GPa. It's the crystal's change of volume at a fixed number of sites. An atom's listed neighbours are only its nearest, and may leave out bonds that are over about a tenth longer. So these volumes and the series leave out the new site that a vacancy's atom may take elsewhere, which its formation volume and enthalpy would include. A charged defect's values depend on where its electrons go, and have the Fermi level tied to the valence band's top unless they name the conduction band. Where a strain splits either edge, dipoles and slopes take its mean, while the series takes the highest valence state and the lowest conduction one. Under biaxial strain the crystal is a film on the named plane with a free face, and under uniaxial stress a bar along the named direction with free sides, both by linear elasticity. The values hold only for the printed form and its copies under the host's symmetry. Any form on an unlike site or along an unlike bond wasn't strained, though it can lie close in energy and have slopes of the other sign.", "notes": ["By the search it can also take the charge +2, at which it wasn't strained.", "All the methods share a supercell and k-point that needn't have the host's symmetry. Where an unpaired electron has nearly equal orbitals to choose from, that can pick one or turn the dipole."], "host_crystal": {"space_group": "P2_1/c", "a_b_c_Å": {"HSE06": [5.15, 5.197, 5.323], "DD-r²SCAN": [5.135, 5.199, 5.305], "r²SCAN": [5.153, 5.225, 5.33]}, "β_in_HSE06_degrees": 99.6, "volume_per_atom_Å3": {"HSE06": 11.71, "DD-r²SCAN": 11.65, "r²SCAN": 11.8}, "bulk_modulus_GPa": {"HSE06": 203, "DD-r²SCAN": 185, "r²SCAN": 176}, "elastic_constants_in_HSE06_GPa": {"C11": 344, "C12": 177, "C13": 107, "C15": 45, "C22": 393, "C23": 170, "C25": -6, "C33": 293, "C35": 1, "C44": 87, "C46": -10, "C55": 92, "C66": 130}, "band_gap_eV": {"HSE06": 5.3, "DD-r²SCAN": 6.02, "r²SCAN": 4.15}, "gap_under_pressure_meV_per_GPa": {"HSE06": -3.6, "DD-r²SCAN": 1.9, "r²SCAN": 0.8}, "dipole_to_add_per_unit_charge_for_the_conduction_band_in_HSE06_eV": [0.1, 3.7, -3.5, 0.0, -2.1, 0.0]}, "states": [{"charge": 0, "net_spin_μB": 0, "structure_in_HSE06": {"point_group_within_0.1_Å": "1", "in_words": "One Sr has 6 O at 2.27 to 2.51 Å, and lies 0.25 Å from a site of Zr, which in the perfect crystal has 7 neighbours at a mean 2.15 Å. A site of O, which in the perfect crystal has 3 neighbours at a mean 2.08 Å, is empty, with 1 Sr at 1.85 Å and 2 Zr at 2.28 to 2.37 Å from its middle. The host's other largest moves are O by 0.40 Å and O by 0.39 Å.", "nearest_atoms_Å": ["Sr 0.79 -0.45 0.18", "O -2.73 0.88 -0.96", "O -0.34 -2.27 0.91", "Zr -2.09 2.14 0.64", "O 1.78 1.00 1.67", "Zr -1.58 -0.32 -2.28", "O 0.07 -1.31 -1.93", "O 2.17 1.05 -1.15", "O -1.08 1.05 2.14", "O 2.11 -1.74 1.85", "O 2.57 -1.79 -0.96"]}, "Bader_charges_and_volumes_in_HSE06": "Sr +1.60 e and 15.8 Å³; the perfect host's O -1.36 e and 12.7 Å³; the perfect host's Zr +2.73 e and 9.8 Å³", "elastic_dipole_eV": {"HSE06": [11.1, 13.1, 9.5, 0.3, 1.4, 2.9], "DD-r²SCAN": [10.6, 13.3, 8.9, 0.2, 1.8, 2.9], "r²SCAN": [10.2, 12.8, 8.4, 0.1, 1.8, 2.8]}, "relaxation_volume_Å3": {"HSE06": 8.2, "DD-r²SCAN": 7.9, "r²SCAN": 8.0}, "slopes_of_the_formation_energy": {"meV_per_%_of_biaxial_strain": {"(0 0 1)": {"HSE06": -146, "DD-r²SCAN": -143, "r²SCAN": -138}}, "meV_per_%_of_strain_under_uniaxial_stress": {"[1 0 0]": {"HSE06": -38, "DD-r²SCAN": -35, "r²SCAN": -33}}}}, {"charge": -1, "net_spin_μB": 1, "structure_in_HSE06": {"point_group_within_0.04_Å": "1", "in_words": "One Sr has 6 O at 2.28 to 2.53 Å, and lies 0.26 Å from a site of Zr, which in the perfect crystal has 7 neighbours at a mean 2.15 Å. A site of O, which in the perfect crystal has 3 neighbours at a mean 2.08 Å, is empty, with 1 Sr at 1.83 Å and 2 Zr at 2.13 to 2.27 Å from its middle. The largest moments, in μB, are 0.31 on Zr, 0.27 on Zr and 0.15 on Sr.", "nearest_atoms_Å": ["Sr 0.78 -0.45 0.17", "Zr -2.04 2.02 0.53", "O -0.31 -2.30 0.91", "Zr -1.57 -0.25 -2.19", "O 1.78 1.00 1.68", "O 0.10 -1.31 -1.95", "O 2.19 1.05 -1.14", "O 2.13 -1.74 1.87", "O 2.60 -1.79 -0.96"]}, "Bader_charges_and_volumes_in_HSE06": "Sr +1.54 e and 15.6 Å³", "elastic_dipole_eV": {"HSE06": [13.8, 12.4, 6.6, -1.2, 2.2, 4.1], "DD-r²SCAN": [14.1, 12.5, 7.3, -1.3, 2.4, 4.2], "r²SCAN": [13.3, 11.9, 6.8, -1.2, 2.5, 4.0]}, "relaxation_volume_Å3": {"HSE06": 7.8, "DD-r²SCAN": 8.2, "r²SCAN": 8.2}, "relaxation_volume_with_the_Fermi_level_at_the_conduction_band_Å3": {"HSE06": 8.3, "DD-r²SCAN": 7.9, "r²SCAN": 8.1}, "slopes_of_the_formation_energy": {"meV_per_%_of_biaxial_strain": {"(0 0 1)": {"HSE06": -190, "DD-r²SCAN": -183, "r²SCAN": -174}}, "meV_per_%_of_strain_under_uniaxial_stress": {"[1 0 0]": {"HSE06": -68, "DD-r²SCAN": -70, "r²SCAN": -65}}}}, {"charge": -2, "net_spin_μB": 0, "structure_in_HSE06": {"point_group_within_0.1_Å": "1", "in_words": "One Sr has 6 O at 2.29 to 2.54 Å and 1 Zr at 3.28 Å, and lies 0.26 Å from a site of Zr, which in the perfect crystal has 7 neighbours at a mean 2.15 Å. A site of O, which in the perfect crystal has 3 neighbours at a mean 2.08 Å, is empty, with 1 Sr at 1.83 Å, 1 Zr at 1.97 Å and 1 Zr at 2.19 Å from its middle.", "nearest_atoms_Å": ["Sr 0.78 -0.45 0.17", "Zr -1.96 1.90 0.45", "Zr -1.54 -0.18 -2.13", "O -0.29 -2.34 0.90", "O 1.78 1.00 1.69", "O 0.12 -1.31 -1.95", "O 2.20 1.05 -1.15", "O 2.15 -1.75 1.88", "O 2.62 -1.80 -0.96"]}, "Bader_charges_and_volumes_in_HSE06": "Sr +1.52 e and 15.3 Å³", "elastic_dipole_eV": {"HSE06": [18.9, 14.8, 5.9, -1.4, 2.8, 4.1], "DD-r²SCAN": [19.9, 14.8, 7.8, -1.6, 2.8, 4.3], "r²SCAN": [18.3, 14.1, 6.8, -1.3, 3.0, 3.9]}, "relaxation_volume_Å3": {"HSE06": 9.3, "DD-r²SCAN": 10.6, "r²SCAN": 10.0}, "relaxation_volume_with_the_Fermi_level_at_the_conduction_band_Å3": {"HSE06": 10.4, "DD-r²SCAN": 10.0, "r²SCAN": 9.8}, "slopes_of_the_formation_energy": {"meV_per_%_of_biaxial_strain": {"(0 0 1)": {"HSE06": -270, "DD-r²SCAN": -258, "r²SCAN": -243}}, "meV_per_%_of_strain_under_uniaxial_stress": {"[1 0 0]": {"HSE06": -108, "DD-r²SCAN": -115, "r²SCAN": -103}}}}], "levels": [{"transition": "(0/-1)", "above_the_valence_band_eV": {"HSE06": 4.33, "DD-r²SCAN": 4.65, "r²SCAN": 3.5}, "growth_of_its_distance_from_the_valence_band_meV_per_GPa": {"HSE06": -3, "DD-r²SCAN": 2, "r²SCAN": 1}, "growth_of_its_distance_from_the_conduction_band_meV_per_GPa": {"HSE06": -1, "DD-r²SCAN": 0, "r²SCAN": -1}}, {"transition": "(-1/-2)", "above_the_valence_band_eV": {"HSE06": 4.86, "DD-r²SCAN": 5.32, "r²SCAN": 4.1}, "growth_of_its_distance_from_the_valence_band_meV_per_GPa": {"HSE06": 9, "DD-r²SCAN": 14, "r²SCAN": 11}, "growth_of_its_distance_from_the_conduction_band_meV_per_GPa": {"HSE06": -13, "DD-r²SCAN": -13, "r²SCAN": -11}}], "agreement_of_the_methods": "Each of the defect's volumes and slopes has 3 methods. Of the 13 that aren't close to zero, they agree on every sign, and their range is a median 8% of the largest size. They agree on the order of the charges' volumes.", "series_in_HSE06": {"hydrostatic_pressure": {"volume_change_%": [-1.5, 0.0, 1.5], "pressure_GPa": [2.91, 0.0, -3.05], "band_gap_eV": [5.294, 5.296, 5.311], "charge_0": {"change_in_formation_energy_meV": [148, 0, -160], "mean_distance_from_Sr_to_its_6_nearest_O_Å": [2.394, 2.398, 2.404], "mean_distance_from_an_empty_site_of_O_to_its_neighbours_Å": [2.145, 2.167, 2.191]}, "charge_-1": {"change_in_formation_energy_meV": [149, 0, -149], "mean_distance_from_Sr_to_its_6_nearest_O_Å": [2.406, 2.413, 2.422], "mean_distance_from_an_empty_site_of_O_to_its_neighbours_Å": [2.061, 2.077, 2.097]}, "charge_-2": {"change_in_formation_energy_meV": [184, 0, -175], "mean_distance_from_Sr_to_its_6_nearest_O_Å": [2.415, 2.423, 2.433], "mean_distance_from_an_empty_site_of_O_to_its_neighbours_Å": [1.991, 1.998, 2.011]}, "(0/-1)_above_the_valence_band_eV": [4.328, 4.328, 4.339], "(-1/-2)_above_the_valence_band_eV": [4.899, 4.864, 4.838]}, "biaxial_strain_on_(0 0 1)": {"strain_%": [-2.0, -1.0, 0.0, 1.0, 2.0], "stress_GPa": [-8.19, -4.09, 0.0, 3.97, 7.74], "volume_change_per_unit_strain": 1.05, "band_gap_eV": [5.553, 5.396, 5.296, 5.226, 5.17], "rise_of_the_valence_top_beyond_its_mean_slope_meV": [-42, -12, 0, -10, -36], "charge_0": {"change_in_formation_energy_meV": [259, 138, 0, -152, -316], "mean_distance_from_Sr_to_its_6_nearest_O_Å": [2.386, 2.392, 2.398, 2.404, 2.41], "mean_distance_from_an_empty_site_of_O_to_its_neighbours_Å": [2.138, 2.15, 2.167, 2.185, 2.202]}, "charge_-1": {"change_in_formation_energy_meV": [395, 197, 0, -187, -367], "mean_distance_from_Sr_to_its_6_nearest_O_Å": [2.398, 2.406, 2.413, 2.42, 2.428], "mean_distance_from_an_empty_site_of_O_to_its_neighbours_Å": [2.049, 2.061, 2.077, 2.095, 2.112]}, "charge_-2": {"change_in_formation_energy_meV": [590, 289, 0, -261, -501], "mean_distance_from_Sr_to_its_6_nearest_O_Å": [2.406, 2.415, 2.423, 2.431, 2.44], "mean_distance_from_an_empty_site_of_O_to_its_neighbours_Å": [1.974, 1.985, 1.998, 2.011, 2.023]}, "(0/-1)_above_the_valence_band_eV": [4.464, 4.386, 4.328, 4.293, 4.276], "(-1/-2)_above_the_valence_band_eV": [5.059, 4.956, 4.864, 4.79, 4.73]}, "uniaxial_stress_along_[1 0 0]": {"strain_%": [-1.0, 0.0, 1.0], "stress_GPa": [-2.3, 0.0, 2.43], "volume_change_per_unit_strain": 0.47, "band_gap_eV": [5.296, 5.296, 5.285], "charge_0": {"change_in_formation_energy_meV": [32, 0, -44], "mean_distance_from_Sr_to_its_6_nearest_O_Å": [2.399, 2.398, 2.397], "mean_distance_from_an_empty_site_of_O_to_its_neighbours_Å": [2.162, 2.167, 2.173]}, "charge_-1": {"change_in_formation_energy_meV": [63, 0, -74], "mean_distance_from_Sr_to_its_6_nearest_O_Å": [2.413, 2.413, 2.414], "mean_distance_from_an_empty_site_of_O_to_its_neighbours_Å": [2.076, 2.077, 2.08]}, "charge_-2": {"change_in_formation_energy_meV": [104, 0, -114], "mean_distance_from_Sr_to_its_6_nearest_O_Å": [2.423, 2.423, 2.424], "mean_distance_from_an_empty_site_of_O_to_its_neighbours_Å": [2.001, 1.998, 1.997]}, "(0/-1)_above_the_valence_band_eV": [4.359, 4.328, 4.298], "(-1/-2)_above_the_valence_band_eV": [4.904, 4.864, 4.823]}}, "run_times": ["HSE06 relaxation and search for lower states of the perfect supercell, in the DFT code (144 atoms): 37 s on one H200.", "HSE06 relaxation and search for lower states, in the DFT code, 3 runs (143 atoms): 32 to 67 s each on one H100.", "HSE06 relaxations and searches for lower states under strain of the perfect supercell, in the DFT code, 2 runs (144 atoms): 54 to 107 s each on one H100.", "HSE06 relaxations and searches for lower states under strain of the perfect supercell, in the DFT code (144 atoms): 51 s on one H200.", "HSE06 relaxations and searches for lower states under strain, in the DFT code, 3 runs (143 atoms): 207 to 385 s each on one H100.", "DD-r²SCAN relaxation and search for lower states of the perfect supercell, in the DFT code (144 atoms): 49 s on one H200.", "DD-r²SCAN relaxation and search for lower states, in the DFT code, 3 runs (143 atoms): 44 to 105 s each on one H100.", "r²SCAN relaxation and search for lower states of the perfect supercell, in the DFT code (144 atoms): 147 s on 8 vCPUs (AMD EPYC).", "r²SCAN relaxation and search for lower states, in the DFT code, 3 runs (143 atoms): 292 to 1,420 s each on 8 vCPUs (AMD EPYC 9755)."]}